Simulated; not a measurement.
{"series": "Selective deposition: Mo(C₆H₆)₂ [bis(benzene)molybdenum] on a layer of each inhibitor on amorphous Si₃N₄ with 4.3 NH₂ and 4.3 NH per nm²", "what_changes": "the inhibitor", "about": "These values are gathered from the members' own records, and the series may have further members that aren't given here. A pair of members is compared in the methods that have both. The methods disagree on it if two put it in opposite orders, each by more than any stated margin, and it's otherwise too close to tell if one is within that margin. Signs are counted likewise. A percentage is null where the mean size is within the margin. Agreement between methods doesn't show that they're right.", "quantities": [{"quantity": "the whole precursor's adsorption energy on the full layer, in eV", "methods_and_checks": ["Plane-wave PAW DFT on slabs in the DFT code. Learned potentials proposed the structures, r²SCAN+rVV10 converged them, and any other method is a single point on those. Energies have no zero-point terms. Each member has the fastest of its searched reactions, by transition-state theory at 250 °C and 10 Pa, so the sort can change along the series. A product can fall back until its by-product leaves, or until a further step uses it up, which is assumed to take a second. An H atom that splits off an arriving molecule on a metal is assumed not to return. The layer is one packing in a small periodic cell, on an ideal slab, and a missing molecule repeats in every cell. A real layer has a range of gaps, and boundaries and dirt, and can spread aside to make room. A co-reactant can also change it, as by hydrolysing a silane's remaining ligands. So these numbers don't say whether a real film grows. No barrier in a layer has been checked against a measurement. Forty cases on layers were searched again, from another seed and with twice the effort. In r²SCAN+rVV10, 76 bound states moved by 0.06 eV on average (5% of the binding), and three were lower by 0.2 to 0.9 eV. 126 reactions' tops moved by 0.15 eV (13% of their mean distance from the gas's level): 12 were lower by 0.2 to 1.3 eV, and 14 higher by 0.2 to 1.0. So the fastest rate at 250 °C moved over a hundredfold on 17 of 75 faces. Both searches share their potentials and their rules for sites, and can miss the same path. These are calculated steps on ideal slabs, and no forecast of whether or where a film grows, even where the methods agree. A rule that we built on such steps called 22 of 50 published cases of selective deposition rightly (44%), where always saying “no selectivity” gets 25."], "members": [{"member": "Hacac [acetylacetone (enol)]", "r²SCAN+rVV10": -0.62, "rev-vdW-DF2": -0.55, "optB88-vdW": -0.77, "HSE06-D3(BJ)": -0.63}]}, {"quantity": "the energy of the fastest reaction's top on the full layer, from the reactants, in eV"}, {"quantity": "the whole precursor's adsorption energy on the layer with one molecule missing, in eV", "methods_and_checks": ["Plane-wave PAW DFT on slabs in the DFT code. Learned potentials proposed the structures, r²SCAN+rVV10 converged them, and any other method is a single point on those. Energies have no zero-point terms. Each member has the fastest of its searched reactions, by transition-state theory at 250 °C and 10 Pa, so the sort can change along the series. A product can fall back until its by-product leaves, or until a further step uses it up, which is assumed to take a second. An H atom that splits off an arriving molecule on a metal is assumed not to return. The layer is one packing in a small periodic cell, on an ideal slab, and a missing molecule repeats in every cell. A real layer has a range of gaps, and boundaries and dirt, and can spread aside to make room. A co-reactant can also change it, as by hydrolysing a silane's remaining ligands. So these numbers don't say whether a real film grows. No barrier in a layer has been checked against a measurement. Forty cases on layers were searched again, from another seed and with twice the effort. In r²SCAN+rVV10, 76 bound states moved by 0.06 eV on average (5% of the binding), and three were lower by 0.2 to 0.9 eV. 126 reactions' tops moved by 0.15 eV (13% of their mean distance from the gas's level): 12 were lower by 0.2 to 1.3 eV, and 14 higher by 0.2 to 1.0. So the fastest rate at 250 °C moved over a hundredfold on 17 of 75 faces. Both searches share their potentials and their rules for sites, and can miss the same path. These are calculated steps on ideal slabs, and no forecast of whether or where a film grows, even where the methods agree. A rule that we built on such steps called 22 of 50 published cases of selective deposition rightly (44%), where always saying “no selectivity” gets 25."], "members": [{"member": "Hacac [acetylacetone (enol)]", "r²SCAN+rVV10": -0.69, "rev-vdW-DF2": -0.62, "optB88-vdW": -0.91, "HSE06-D3(BJ)": -0.72}]}, {"quantity": "the energy of the fastest reaction's top on the layer with one molecule missing, from the reactants, in eV"}]}